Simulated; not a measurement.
{"formula": "Sr2Hg(BO3)2", "space_group": "C2/m", "property": "effective masses", "method": {"name": "r²SCAN without spin–orbit coupling or phonons, as the bare bands' conductivity masses, averaged over each edge's carriers at 300 K", "program": "The DFT code and BoltzTraP2 26.3.1", "known_error": "In our tests against HSE06 with spin–orbit coupling, r²SCAN's mean masses were 8% off for the electrons of 12 semiconductors and 13% off for the holes of nine, which were mostly too light."}, "notes": ["A carrier's mass is the harmonic mean over directions.", "The distance to the next band is the least at one k-point, among the states within 0.1 eV of the edge.", "Spin–orbit coupling on its heavy atoms can change the masses markedly.", "Coordinates of k are in the reciprocal axes of the conventional cell.", "The remaining notes are on the crystal's structure and ground state.", "The gap in r²SCAN is typically 20 to 30% too narrow, by our tests."], "values": {"electron_mass_mₑ": 0.55, "electron_masses_by_direction_mₑ": {"along b": 0.39, "at 11° from c": 0.5, "at 11° from the normal to the bc plane": 1.1}, "electron_density_of_states_mass_mₑ": 0.59, "effective_density_of_conduction_states_at_300_K_per_cm3": 1.1e+19, "conduction_bottom_at": "Γ", "distance_to_the_next_conduction_band_eV": 2.95, "hole_mass_mₑ": 1.4, "hole_masses_by_direction_mₑ": {"along b": 0.57, "at 11° from c": 2.6, "at 11° from the normal to the bc plane": 20}, "hole_density_of_states_mass_mₑ": 2.7, "effective_density_of_valence_states_at_300_K_per_cm3": 1.1e+20, "valence_top_at": "zone-boundary point k = (1, 0, 0)", "distance_to_the_next_valence_band_eV": 0.51}, "structure": {"cell": {"a": 9.571, "b": 5.174, "c": 6.366, "beta": 116.96}, "sites": [["Sr", "4i", 0.2017, 0, 0.6943], ["Hg", "2a", 0, 0, 0], ["B", "4i", 0.4674, 0, 0.254], ["O", "4i", 0.3086, 0, 0.1495], ["O", "8j", 0.0545, 0.2717, 0.3093]], "relaxed_in": "r²SCAN", "starting_structure": "a guess, made by putting other elements into a structure that a learned potential had relaxed, and scaling its cell"}, "ground_state": {"method": "r²SCAN", "program": "dft", "energy_above_hull_meV_per_atom": 46, "magnetic_order": "none"}, "run_times": {"this_property": ["r²SCAN single point with band energies (11 atoms, 60 k-points, bands at 114 k-points): 27 s on 4 vCPUs (Intel Xeon).", "r²SCAN single point with band energies, 4 runs (11 atoms, 60 k-points): from 7 s (bands at 295 k-points) to 12 s (bands at 320 k-points) on 16 vCPUs (Intel Xeon), summing to 37 s.", "BoltzTraP2, band interpolation and Boltzmann transport (11 atoms, 2 bands, 625 irreducible k-points): 13 s on 4 vCPUs (AMD EPYC).", "Together these used 13 vCPU-minutes."]}}